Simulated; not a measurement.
{"formula": "Fr2Na3H5", "space_group": "C2/m", "property": "orbital make-up of the electronic states", "method": {"name": "r²SCAN, with Löwdin's projections of the states", "program": "our DFT code", "known_error": "In our tests on 61 crystals, our DFT code and VASP agreed within 0.05 eV on a centre and 1 point on a share nine times in ten, but another choice of orbitals often changes a share by 10 to 60% of itself, and typically moves a centre by 0.1 eV, or by 0.3 for an early metal's d and 0.7 for a metal's p."}, "notes": ["Our DFT code projects the states on free atoms' orbitals, made orthogonal by Löwdin's method, and our own script averages over energy, so counts and shares are approximate.", "A shell's centre is the mean energy of the middle 80% of its filled states, over all its element's atoms, and its marks are the means around their 10% and 90% points. Its count includes its share of the bonds, so a formally empty shell has one too.", "Energies are from the valence-band top, and states are counted down to −12 eV. A shell may have gaps between its marks, so its centre is a mean and needn't be a level. Weight in a distant band can pull a mark far out, and the centre too.", "The shares of the highest filled and the lowest empty state are means over any states that are degenerate with them. Those within 0.3 eV can differ, since a flatter band nearby can outweigh that state.", "The values leave out spin–orbit coupling.", "The remaining notes are on the crystal's structure and ground state.", "Nearly all the compounds of Fr from which the hull is built are copies of like elements' compounds, so a missing competing phase is likelier than usual.", "The gap in r²SCAN is typically 20 to 30% too narrow, by our tests."], "caution": "Some of these results are doubtful; see the notes after them.", "structure": {"cell": {"a": 13.862, "b": 4.022, "c": 9.049, "beta": 116.57}, "sites": [["Fr", "4i", 0.1874, 0, 0.7411], ["Na", "2a", 0, 0, 0], ["Na", "4i", 0.4401, 0, 0.6885], ["H", "2d", 0, 0.5, 0.5], ["H", "4i", 0.1292, 0, 0.2949], ["H", "4i", 0.4097, 0, 0.0692]], "relaxed_in": "r²SCAN", "starting_structure": "a guess, made by putting other elements into another crystal's structure, with its cell estimated from like compounds, by learned potentials and a fit to DFT's volumes"}, "values": {"filled_shells": {"H 1s": {"electrons_per_atom": 1.6, "centre_eV": -0.62, "lower_mark_eV": -1.5, "upper_mark_eV": -0.1}}, "shares_within_0.3_eV_of_the_valence_band_top_percent": {"H 1s": 89, "the rest": 11}, "shares_within_0.3_eV_of_the_conduction_band_bottom_percent": {"H 1s": 4, "the rest": 96}, "shares_of_the_highest_filled_state_percent": {"H 1s": 92, "the rest": 8}, "shares_of_the_lowest_empty_state_percent": {"the rest": 100}}, "ground_state": {"method": "r²SCAN", "program": "our DFT code", "energy_above_hull_meV_per_atom": 37, "magnetic_order": "none"}, "notes_on_the_results": {"notes": ["The rest of the states lies in shells that aren't named, such as most elements' outer s, or in no orbital, as between the atoms. At the conduction-band bottom it is so large that the named shells are a poor description. Most metals' empty p shells aren't projected on, so their neighbours' counts and shares take in part of that weight."]}, "run_times": {"this_property": ["Our DFT code, r²SCAN single point with density of states (10 atoms, 7×7×7 k-mesh, 15×15×15 k-mesh for the density of states): 60 s on 16 vCPUs (Intel Xeon)."]}}